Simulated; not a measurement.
{"series": "Mo clusters on bare monoclinic ZrO₂(-111)", "what_changes": "the number of atoms", "about": "These values are gathered from the members' own records, and the series may have further members that aren't given here. A pair of members is compared in the methods that have both. The methods disagree on it if two put it in opposite orders, each by more than any stated margin, and it's otherwise too close to tell if one is within that margin. Signs are counted likewise. A percentage is null where the mean size is within the margin. Agreement between methods doesn't show that they're right.", "quantities": [{"quantity": "binding of the last atom, against a lone adatom, in eV", "methods_and_checks": ["Slab DFT in our DFT code, on the lowest flat and heaped clusters that a search with learned potentials and DFT found. Each semilocal method relaxed those, and any hybrid's or VASP's values are single points. A positive binding is a gain. One that breaks or much stretches a bond of the slab counts as reacted, and is used only where no other was found, or where most clusters react. A cluster is heaped if an atom sits on top of others, or stands over 1.2 Å above one and clearly further from the slab, so an upright one counts. Any other is called flat, and can be tilted, puckered or even three-dimensional. Either may be a saddle. This method missed our own marks against measurements. In r²SCAN+rVV10, dimers' binding on metals had a median error of 47% (0.09 eV; always guessing the measured median gives 34%), too strong in 6 of 14, with the right sign in 10 of 11 changes over 0.1 eV. Lone atoms' binding, nearly all on metals, had a median error of 26% (0.53 eV; always guessing the measured median gives 15%), too strong in 21 of 26, with the right sign in 48 of 62 changes over 0.1 eV. Whether the flat cluster of six is the lower gave the observed wetting in 50 of 59 pairs, and wrongly said 'wets' in 9 and 'does not wet' in 0, while guessing that metals alone are wetted gets 50. No nitride, silica or passivated face was among these. The search can miss a form's lowest cluster, and the slab, its mesh or a sheet's cell can be too small. A search of twice the effort from another seed, on 25 random pairs whose surface mostly stays intact, ended over 0.1 eV lower for 8 of 129 structures and as much higher for 1 (by at most 1.2 eV, or 11% of that one's binding against free atoms). It found 6 forms that the first hadn't, and missed 3. With a denser mesh (and a metal one layer thicker) or a wider sheet, the binding per atom of 12 clusters of four against free atoms moved by at most 0.09 eV (2%). Heaped less flat moved by at most 0.11 eV (10% of its mean size), but for one case whose new search missed the lowest heap, by 2.0 eV."], "members": [{"member": "2 atoms", "note": "Its own record lists doubts.", "r²SCAN+rVV10": 2.8, "PBEsol": 3.32, "rev-vdW-DF2": 3.38, "HSE06+D3(BJ)": 2.65}, {"member": "3 atoms", "note": "Its flat form's atoms differ in height by 1.0 Å, so that form isn't a level layer. Its own record lists doubts.", "r²SCAN+rVV10": 2.69, "PBEsol": 2.96, "rev-vdW-DF2": 2.85}, {"member": "4 atoms", "note": "Its own record lists doubts.", "r²SCAN+rVV10": 3.2, "PBEsol": 3.51, "rev-vdW-DF2": 3.37}, {"member": "5 atoms", "note": "Its own record lists doubts.", "r²SCAN+rVV10": 2.81, "PBEsol": 3.02, "rev-vdW-DF2": 2.99}, {"member": "6 atoms", "note": "Its own record lists doubts.", "r²SCAN+rVV10": 3.07, "PBEsol": 3.57, "rev-vdW-DF2": 3.53}], "agreement": {"margin": 0.05, "all methods": {"on_each_member's_sign": {"agree": 5, "disagree": 0}, "on_each_pair's_order": {"agree": 7, "disagree": 1, "too_close_to_tell": 2}}, "PBEsol against r²SCAN+rVV10": {"on_each_member's_sign": {"agree": 5, "disagree": 0}, "on_each_pair's_order": {"agree": 8, "disagree": 1, "too_close_to_tell": 1}, "mean_difference": 0.362, "mean_absolute_difference_as_percent_of_the_mean_size": 12.4, "mean_absolute_difference_in_changes_between_members_as_percent_of_their_mean_size": 65.9}, "rev-vdW-DF2 against r²SCAN+rVV10": {"on_each_member's_sign": {"agree": 5, "disagree": 0}, "on_each_pair's_order": {"agree": 7, "disagree": 1, "too_close_to_tell": 2}, "mean_difference": 0.31, "mean_absolute_difference_as_percent_of_the_mean_size": 10.6, "mean_absolute_difference_in_changes_between_members_as_percent_of_their_mean_size": 87.6}}}, {"quantity": "energy per atom over the bulk metal, in eV", "methods_and_checks": ["Slab DFT in our DFT code, on the lowest flat and heaped clusters that a search with learned potentials and DFT found. Each semilocal method relaxed those, and any hybrid's or VASP's values are single points. A positive binding is a gain. One that breaks or much stretches a bond of the slab counts as reacted, and is used only where no other was found, or where most clusters react. A cluster is heaped if an atom sits on top of others, or stands over 1.2 Å above one and clearly further from the slab, so an upright one counts. Any other is called flat, and can be tilted, puckered or even three-dimensional. Either may be a saddle. This method missed our own marks against measurements. In r²SCAN+rVV10, dimers' binding on metals had a median error of 47% (0.09 eV; always guessing the measured median gives 34%), too strong in 6 of 14, with the right sign in 10 of 11 changes over 0.1 eV. Lone atoms' binding, nearly all on metals, had a median error of 26% (0.53 eV; always guessing the measured median gives 15%), too strong in 21 of 26, with the right sign in 48 of 62 changes over 0.1 eV. Whether the flat cluster of six is the lower gave the observed wetting in 50 of 59 pairs, and wrongly said 'wets' in 9 and 'does not wet' in 0, while guessing that metals alone are wetted gets 50. No nitride, silica or passivated face was among these. The search can miss a form's lowest cluster, and the slab, its mesh or a sheet's cell can be too small. A search of twice the effort from another seed, on 25 random pairs whose surface mostly stays intact, ended over 0.1 eV lower for 8 of 129 structures and as much higher for 1 (by at most 1.2 eV, or 11% of that one's binding against free atoms). It found 6 forms that the first hadn't, and missed 3. With a denser mesh (and a metal one layer thicker) or a wider sheet, the binding per atom of 12 clusters of four against free atoms moved by at most 0.09 eV (2%). Heaped less flat moved by at most 0.11 eV (10% of its mean size), but for one case whose new search missed the lowest heap, by 2.0 eV."], "members": [{"member": "2 atoms", "note": "Its own record lists doubts.", "r²SCAN+rVV10": 3.31, "PBEsol": 3.31, "rev-vdW-DF2": 3.15}, {"member": "3 atoms", "note": "Its flat form's atoms differ in height by 1.0 Å, so that form isn't a level layer. Its own record lists doubts.", "r²SCAN+rVV10": 2.88, "PBEsol": 2.88, "rev-vdW-DF2": 2.76}, {"member": "4 atoms", "note": "Its own record lists doubts.", "r²SCAN+rVV10": 2.54, "PBEsol": 2.53, "rev-vdW-DF2": 2.44}, {"member": "5 atoms", "note": "Its own record lists doubts.", "r²SCAN+rVV10": 2.41, "PBEsol": 2.41, "rev-vdW-DF2": 2.32}, {"member": "6 atoms", "note": "Its own record lists doubts.", "r²SCAN+rVV10": 2.28, "PBEsol": 2.24, "rev-vdW-DF2": 2.15}], "agreement": {"margin": 0.04, "all methods": {"on_each_member's_sign": {"agree": 5, "disagree": 0}, "on_each_pair's_order": {"agree": 10, "disagree": 0}}, "PBEsol against r²SCAN+rVV10": {"on_each_member's_sign": {"agree": 5, "disagree": 0}, "on_each_pair's_order": {"agree": 10, "disagree": 0}, "mean_difference": -0.01, "mean_absolute_difference_as_percent_of_the_mean_size": 0.4, "mean_absolute_difference_in_changes_between_members_as_percent_of_their_mean_size": 3.6}, "rev-vdW-DF2 against r²SCAN+rVV10": {"on_each_member's_sign": {"agree": 5, "disagree": 0}, "on_each_pair's_order": {"agree": 10, "disagree": 0}, "mean_difference": -0.12, "mean_absolute_difference_as_percent_of_the_mean_size": 4.5, "mean_absolute_difference_in_changes_between_members_as_percent_of_their_mean_size": 6.7}}}, {"quantity": "heaped less flat, for the whole cluster (positive if flat is lower), in eV", "methods_and_checks": ["Slab DFT in our DFT code, on the lowest flat and heaped clusters that a search with learned potentials and DFT found. Each semilocal method relaxed those, and any hybrid's or VASP's values are single points. A positive binding is a gain. One that breaks or much stretches a bond of the slab counts as reacted, and is used only where no other was found, or where most clusters react. A cluster is heaped if an atom sits on top of others, or stands over 1.2 Å above one and clearly further from the slab, so an upright one counts. Any other is called flat, and can be tilted, puckered or even three-dimensional. Either may be a saddle. This method missed our own marks against measurements. In r²SCAN+rVV10, dimers' binding on metals had a median error of 47% (0.09 eV; always guessing the measured median gives 34%), too strong in 6 of 14, with the right sign in 10 of 11 changes over 0.1 eV. Lone atoms' binding, nearly all on metals, had a median error of 26% (0.53 eV; always guessing the measured median gives 15%), too strong in 21 of 26, with the right sign in 48 of 62 changes over 0.1 eV. Whether the flat cluster of six is the lower gave the observed wetting in 50 of 59 pairs, and wrongly said 'wets' in 9 and 'does not wet' in 0, while guessing that metals alone are wetted gets 50. No nitride, silica or passivated face was among these. The search can miss a form's lowest cluster, and the slab, its mesh or a sheet's cell can be too small. A search of twice the effort from another seed, on 25 random pairs whose surface mostly stays intact, ended over 0.1 eV lower for 8 of 129 structures and as much higher for 1 (by at most 1.2 eV, or 11% of that one's binding against free atoms). It found 6 forms that the first hadn't, and missed 3. With a denser mesh (and a metal one layer thicker) or a wider sheet, the binding per atom of 12 clusters of four against free atoms moved by at most 0.09 eV (2%). Heaped less flat moved by at most 0.11 eV (10% of its mean size), but for one case whose new search missed the lowest heap, by 2.0 eV."], "members": [{"member": "4 atoms", "note": "Its own record lists doubts.", "r²SCAN+rVV10": 0.17, "PBEsol": 0.29, "rev-vdW-DF2": 0.18, "HSE06+D3(BJ)": 0.34}, {"member": "5 atoms", "note": "Its own record lists doubts.", "r²SCAN+rVV10": -0.86, "PBEsol": -0.97, "rev-vdW-DF2": -0.83}, {"member": "6 atoms", "note": "Its own record lists doubts.", "r²SCAN+rVV10": -1.35, "PBEsol": -1.37, "rev-vdW-DF2": -1.18, "HSE06+D3(BJ)": -0.88}], "agreement": {"margin": 0.05, "all methods": {"on_each_member's_sign": {"agree": 3, "disagree": 0}, "on_each_pair's_order": {"agree": 3, "disagree": 0}}, "PBEsol against r²SCAN+rVV10": {"on_each_member's_sign": {"agree": 3, "disagree": 0}, "on_each_pair's_order": {"agree": 3, "disagree": 0}, "mean_difference": -0.00333, "mean_absolute_difference_as_percent_of_the_mean_size": 10.5, "mean_absolute_difference_in_changes_between_members_as_percent_of_their_mean_size": 15.1}, "rev-vdW-DF2 against r²SCAN+rVV10": {"on_each_member's_sign": {"agree": 3, "disagree": 0}, "on_each_pair's_order": {"agree": 3, "disagree": 0}, "mean_difference": 0.07, "mean_absolute_difference_as_percent_of_the_mean_size": 8.8, "mean_absolute_difference_in_changes_between_members_as_percent_of_their_mean_size": 10.5}, "HSE06+D3(BJ) against r²SCAN+rVV10": {"on_each_member's_sign": {"agree": 2, "disagree": 0}, "on_each_pair's_order": {"agree": 1, "disagree": 0}, "mean_difference": 0.32, "mean_absolute_difference_as_percent_of_the_mean_size": 42.1, "mean_absolute_difference_in_changes_between_members_as_percent_of_their_mean_size": 19.7}}}]}